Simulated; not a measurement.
{"formula": "Cs2LiScAs2", "space_group": "Ibam", "property": "effective masses", "method": {"name": "r²SCAN+rVV10 without spin–orbit coupling or phonons, as the bare bands' conductivity masses, averaged over each edge's carriers at 300 K", "program": "The DFT code and BoltzTraP2 26.3.1", "known_error": "In our tests against HSE06 with spin–orbit coupling, r²SCAN's mean masses were 8% off for the electrons of 12 semiconductors and 13% off for the holes of nine, which were mostly too light."}, "notes": ["A carrier's mass is the harmonic mean over directions.", "The distance to the next band is the least at one k-point, among the states within 0.1 eV of the edge.", "Coordinates of k are in the reciprocal axes of the conventional cell.", "The remaining notes are on the crystal's structure and ground state.", "The gap in r²SCAN+rVV10 is typically 20 to 30% too narrow, by our tests."], "structure": {"cell": {"a": 6.714, "b": 16.308, "c": 6.746}, "sites": [["Cs", "8j", 0.2146, 0.1807, 0], ["Li", "4a", 0, 0, 0.25], ["Sc", "4b", 0.5, 0, 0.25], ["As", "8j", 0.2324, 0.4178, 0]], "relaxed_in": "r²SCAN+rVV10", "starting_structure": "a guess, made by putting other elements into another crystal's structure, and relaxing or resizing it with learned potentials"}, "values": {"electron_mass_mₑ": 0.66, "electron_masses_by_direction_mₑ": {"along c": 0.43, "along a": 0.75, "along b": 1.1}, "electron_density_of_states_mass_mₑ": 0.7, "effective_density_of_conduction_states_at_300_K_per_cm3": 1.5e+19, "conduction_bottom_at": "Γ", "distance_to_the_next_conduction_band_eV": 0.33, "hole_mass_mₑ": 0.94, "hole_masses_by_direction_mₑ": {"along a": 0.53, "along c": 0.78, "along b": 26}, "hole_density_of_states_mass_mₑ": 1.8, "effective_density_of_valence_states_at_300_K_per_cm3": 6.2e+19, "valence_top_at": "near k = (0.5, 0, 0)", "distance_to_the_next_valence_band_eV": 0.64}, "ground_state": {"method": "r²SCAN+rVV10", "program": "dft", "energy_above_hull_meV_per_atom": 0, "magnetic_order": "none"}, "run_times": {"this_property": ["r²SCAN+rVV10 single point with band energies, 5 runs (12 atoms, 32 k-points): from 8 s (bands at 32 k-points) to 18 s (bands at 320 k-points) on 16 vCPUs (AMD EPYC), summing to 73 s.", "BoltzTraP2, band interpolation and Boltzmann transport (12 atoms, 4 bands, 397 irreducible k-points): 3 s on 4 vCPUs (Intel Xeon).", "Together these used 20 vCPU-minutes."]}}